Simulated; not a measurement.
{"series": "Pairs of N on a site of O with a defect on a site of Y in bixbyite Y2O3, at the charge +2", "what_changes": "the partner", "about": "These values are gathered from the members' own records, and the series may have further members that aren't given here. A pair of members is compared in the methods that have both. The methods disagree on it if two put it in opposite orders, each by more than any stated margin, and it's otherwise too close to tell if one is within that margin. Signs are counted likewise. A percentage is null where the mean size is within the margin. Agreement between methods doesn't show that they're right.", "quantities": [{"quantity": "the relaxation volume with the Fermi level tied to the conduction band's edge, in Å³", "methods_and_checks": ["Plane-wave PAW DFT, from supercells' stresses, with each method on its own lattice. Against measurements, and as a share of their mean size, HSE06 missed the volumes of 12 dopants in Si, Ge, GaAs and diamond by 20% on average, the pressure shifts of 16 levels in Si, Ge, GaAs and InP by 19%, and the traceless dipoles of 6 defects in Si and diamond by 26%, with every clear sign right. Most of those levels' shifts are largely the band's own. No other host was checked, and so no oxide or nitride."], "members": [{"member": "Al on a site of Y", "HSE06": 5.9, "DD-r²SCAN": 5.1, "r²SCAN": 4.7}, {"member": "Ca on a site of Y", "HSE06": 18.3, "DD-r²SCAN": 17.7, "r²SCAN": 17.1}, {"member": "a vacancy of Y", "HSE06": 13.2, "DD-r²SCAN": 12.3, "r²SCAN": 11.9}], "agreement": {"margin": 0.7, "all methods": {"on_each_member's_sign": {"agree": 3, "disagree": 0}, "on_each_pair's_order": {"agree": 3, "disagree": 0}}, "DD-r²SCAN against HSE06": {"on_each_member's_sign": {"agree": 3, "disagree": 0}, "on_each_pair's_order": {"agree": 3, "disagree": 0}, "mean_difference": -0.767, "mean_absolute_difference_as_percent_of_the_mean_size": 6.1, "mean_absolute_difference_in_changes_between_members_as_percent_of_their_mean_size": 2.4}, "r²SCAN against HSE06": {"on_each_member's_sign": {"agree": 3, "disagree": 0}, "on_each_pair's_order": {"agree": 3, "disagree": 0}, "mean_difference": -1.23, "mean_absolute_difference_as_percent_of_the_mean_size": 9.9, "mean_absolute_difference_in_changes_between_members_as_percent_of_their_mean_size": 0.8}}}]}